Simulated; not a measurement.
{"material": "F-43m GaN(110) on C2/c Ta₂O₅(110)", "family": "junctions of semiconductors and insulators", "design": {"substrate": "Ta2O5", "film": "GaN F-43m", "fit": 1}, "method": "One abrupt interface between two stoichiometric slabs in vacuum, at 0 K, with the film strained to the substrate. Indices are on the axes of each space group's standard setting. Each crystal was relaxed beforehand in r²SCAN+rVV10 in VASP. The learned potential PET-MAD ranked its faces and endings, and with D3 chose the arrangement, and but for magnetic metals and some other magnets set the film's thinning and inner displacements and each slab's far face, which DFT holds as they are. r²SCAN+rVV10 in our DFT code (PAW, 480 eV, dipole correction) relaxed up to 6 Å on each side of the interface, and the same atoms of each slab alone, for up to three pairs of endings. The values are those of the pair with the highest work of separation less the cost of its two cuts, which is the potential's less what the bare slabs gain in DFT. Band edges are those of the unstrained bulk crystals in HSE06, plus any spin–orbit shift from r²SCAN in VASP, lined up by the atoms' potentials in each slab's middle, and followed to the interface along any field there.", "check_against_measurements": {"summary": "The valence offsets were compared with published measurements on 103 pairs, whatever face was measured, and the conduction offsets on 40, many of them derived from measured gaps. They were 0.91 and 0.93 eV off (root mean square). Half of the valence offsets were within 0.38 eV, but 19 missed by over 1 eV, and the worst by 3.9 eV. Sorted afterwards, those with a face that is said to be made neutral by a partly filled plane, or with a warning of a field, did no better than predicting no change, and those with a gap of over 6 eV were about 1.2 eV off. The work and the dipole are unchecked. About a fifth of the library was added after this comparison: most of its magnets, ordered alloys and semimetals, every crystal of over 24 atoms, and those with Pr, Nd or a noble gas.", "properties": {"valence offset": {"bar": "missed, with a mean error in a change of 0.92 eV, against a bar of 0.35 and 1.76 for predicting no change", "least_change_taken_as_resolved": "0.95 eV"}, "conduction offset": {"bar": "missed, with a mean error in a change of 0.70 eV, against a bar of 0.35 and 1.42 for predicting no change", "least_change_taken_as_resolved": "0.95 eV"}}}, "known_limit": "Our DFT code often warns that a k-mesh, which is shifted off Γ, lacks the crystal's symmetry. For 107 bulk crystals with that warning, the HSE06 gaps were within 0.1 eV of VASP's. Its effect on the slabs is untested.", "warnings": ["This is the B form of Ta₂O₅, which is made under pressure, and not the form of usual films.", "Nothing tests how far the two crystals would react in time, or whether this interface could be grown. Other faces, endings or oxygen contents can give very different values."], "caution": "Some of these results are doubtful; see the notes after them.", "substrate": {"formula": "Ta2O5", "space_group": "C2/c", "lattice_lengths_A": [12.798, 4.838, 5.511], "face": "(110)", "cells_in_the_ending": 1, "outer_planes_before_relaxing": "TaO₂, O₂ at 1.0 Å, TaO at 1.4 Å, TaO at 2.2 Å", "on_the_relaxed_bare_face": "each element's outermost atom lies at a depth of 0.0 Å for O and 0.6 Å for Ta", "hse06_gap_eV": 4.69, "r2scan_rvv10_gap_without_spin_orbit_coupling_eV": 3.68, "spin_orbit_coupling_included": true, "bare_ionisation_energy_eV": 7.62, "bare_electron_affinity_eV": 2.94}, "film": {"formula": "GaN", "space_group": "F-43m", "lattice_lengths_A": [4.497, 4.497, 4.497], "face": "(110)", "cells_in_the_ending": 1, "outer_planes_before_relaxing": "GaN, GaN at 1.6 Å", "on_the_relaxed_bare_face": "each element's outermost atom lies at a depth of 0.0 Å for N and 0.2 Å for Ga", "note": "The lattice lengths are the unstrained crystal's, and the bare levels the strained film's.", "hse06_gap_eV": 3.0, "r2scan_rvv10_gap_without_spin_orbit_coupling_eV": 2.14, "spin_orbit_coupling_included": true, "bare_ionisation_energy_eV": 6.7, "bare_electron_affinity_eV": 3.69}, "fit": "5 cells of GaN(110) on 2 of Ta₂O₅(110), with [1-12] along [001], in 73.3 Å² and 232 atoms; the film is strained by +3.6% and −1.0% in the plane and −0.9% along its normal", "values": {"valence_offset_eV": 1.3, "conduction_offset_eV": -0.39, "work_of_separation_J_per_m2": 1.37, "shortest_distance_across_A": 1.92, "interface_dipole_eV": 0.37, "alignment": "straddling (type I), with the lower conduction edge in GaN and the higher valence edge in GaN"}, "standard_errors": {}, "definitions": {"valence_offset_eV": "The film's valence edge less the substrate's.", "conduction_offset_eV": "The film's conduction edge less the substrate's.", "work_of_separation_J_per_m2": "The energy to part the interface into two relaxed slabs, with the film still strained.", "shortest_distance_across_A": "The shortest distance between an atom of the substrate and one of the film.", "interface_dipole_eV": "How far joining raises the film's levels against the substrate's, from where a common vacuum level puts them."}, "search": ["the learned potential PET-MAD, with D3's dispersion, relaxed 32 placings, and has a work of separation of 1.29 J/m² for this one", "Ta₂O₅ ends, before relaxing and in one cell of its face, in TaO₂, O₂ at 1.0 Å, TaO at 1.4 Å, TaO at 2.2 Å", "GaN ends, before relaxing and in one cell of its face, in GaN, GaN at 1.6 Å"], "other_endings": [], "bonding": "shortest distance across 1.92 Å (Ga–O, the film's atom first); contacts within 1.17 times their covalent radii and 0.7 Å of both atoms' shortest: Ga–O 5.5 per nm² at 1.92–2.09 Å, N–Ta 2.7 per nm² at 2.00–2.11 Å", "structure": {"cell_A": [[5.511, 0.0, 0.0], [2.341, 13.31, 0.0], [0.0, 0.0, 50.4]], "symbols": "O Ta O O O Ta O O Ta O O O Ta O O Ta O O O Ta O O Ta O O O Ta O O Ta O O O Ta O O Ta O O O Ta O O Ta O O O Ta O O Ta O O O Ta O O Ta O O O Ta O O Ta O O O Ta O O Ta O O O Ta O O Ta O O O Ta O O Ta O O O Ta O O Ta O O O Ta O O Ta O O O Ta O O Ta O O O Ta O Ga N Ga N Ga N Ga N Ga N Ga N Ga N Ga N Ga N Ga N Ga N Ga N Ga N Ga N Ga N Ga N Ga N Ga N Ga N Ga N Ga N Ga N Ga N Ga N Ga N Ga N Ga N Ga N Ga N Ga N Ga N Ga N Ga N Ga N Ga N Ga N Ga N Ga N Ga N Ga N Ga N Ga N Ga N Ga N Ga N Ga N Ga N Ga N Ga N Ga N Ga N Ga N Ga N Ga N Ga N Ga N Ga N Ga N Ga N Ga N", "substrate_atoms": 112, "positions_from_the_learned_potential_A": [[6.58, 6.51, 7.02], [2.14, 1.62, 7.67], [2.09, 3.45, 7.15], [5.14, 3.93, 8.07], [0.43, 1.41, 8.17], [1.29, 5.0, 8.26], [3.34, 1.76, 9.03], [2.85, 5.63, 9.11], [4.98, 2.69, 9.5], [5.65, 5.96, 9.59], [1.29, 3.52, 9.92], [4.01, 3.86, 10.66], [4.09, 6.01, 10.63], [5.4, 1.19, 10.73], [2.56, 1.56, 11.65], [2.2, 3.44, 11.7], [2.3, 5.55, 11.75], [5.05, 5.79, 12.43], [0.66, 3.41, 12.69], [2.91, 0.2, 12.92], [3.41, 3.61, 13.2], [4.44, 0.91, 13.67], [4.94, 4.32, 13.95], [1.68, 1.1, 14.18], [1.22, 5.38, 14.44], [3.98, 5.64, 15.09], [5.66, 1.09, 15.21], [5.3, 2.97, 15.26], [2.55, 3.3, 16.12], [2.19, 5.18, 16.17], [3.88, 0.64, 16.29], [1.12, 0.89, 16.94], [6.17, 5.17, 17.2], [2.91, 1.96, 17.43], [3.41, 5.37, 17.71], [4.44, 2.66, 18.18], [4.94, 6.08, 18.46], [1.68, 2.86, 18.69], [2.81, 0.49, 18.95], [5.53, 0.75, 19.59], [5.66, 2.85, 19.67], [5.26, 4.71, 19.75], [2.41, 5.07, 20.86], [3.73, 0.17, 20.68], [3.85, 2.46, 20.78], [1.04, 2.79, 21.46], [2.18, 0.3, 21.73], [2.9, 3.52, 21.94], [4.94, 0.57, 22.12], [4.19, 4.64, 22.81], [0.94, 1.24, 22.99], [1.62, 4.54, 24.49], [2.57, 2.33, 23.38], [5.39, 2.58, 23.92], [5.3, 4.45, 24.34], [5.36, 6.6, 24.49], [4.99, 13.17, 7.02], [6.07, 8.28, 7.67], [6.02, 10.1, 7.15], [3.56, 10.58, 8.07], [4.36, 8.06, 8.17], [5.22, 11.66, 8.26], [1.75, 8.42, 9.03], [6.78, 12.28, 9.11], [3.4, 9.35, 9.5], [4.06, 12.61, 9.59], [5.22, 10.18, 9.92], [2.43, 10.51, 10.66], [2.5, 12.66, 10.63], [3.81, 7.84, 10.73], [6.49, 8.22, 11.65], [6.12, 10.09, 11.7], [6.23, 12.2, 11.75], [3.46, 12.44, 12.43], [4.58, 10.07, 12.69], [1.32, 6.85, 12.92], [1.83, 10.27, 13.2], [2.85, 7.56, 13.67], [3.36, 10.97, 13.95], [5.61, 7.76, 14.18], [5.15, 12.04, 14.44], [2.39, 12.29, 15.09], [4.08, 7.75, 15.21], [3.72, 9.63, 15.26], [6.47, 9.96, 16.12], [6.11, 11.84, 16.17], [2.29, 7.29, 16.29], [5.05, 7.55, 16.94], [4.58, 11.83, 17.2], [6.83, 8.61, 17.43], [7.34, 12.02, 17.71], [2.85, 9.32, 18.18], [3.36, 12.73, 18.46], [5.61, 9.52, 18.69], [6.73, 7.14, 18.95], [3.95, 7.37, 19.64], [4.09, 9.51, 19.71], [3.7, 11.38, 19.75], [6.39, 11.67, 20.63], [2.2, 6.93, 20.74], [2.27, 9.05, 20.73], [4.98, 9.38, 21.47], [6.12, 6.92, 21.77], [6.91, 10.26, 21.95], [3.39, 7.29, 22.28], [3.01, 11.02, 22.55], [5.02, 7.87, 23.03], [5.92, 11.57, 23.23], [6.64, 8.97, 23.28], [4.21, 9.42, 24.35], [4.29, 11.32, 23.94], [3.26, 13.02, 24.18], [2.04, 10.08, 43.15], [7.44, 11.91, 43.38], [6.37, 7.29, 41.86], [6.43, 9.26, 41.82], [1.87, 9.95, 40.22], [3.69, 9.27, 40.24], [6.35, 7.29, 38.67], [6.44, 9.27, 38.67], [1.86, 9.95, 37.09], [3.68, 9.27, 37.09], [4.62, 9.95, 35.52], [6.44, 9.27, 35.52], [1.86, 9.95, 33.94], [7.46, 11.93, 33.94], [6.35, 7.29, 32.36], [6.44, 9.27, 32.36], [1.87, 9.95, 30.8], [3.69, 9.27, 30.81], [6.37, 7.3, 29.21], [6.45, 9.28, 29.26], [1.87, 9.91, 27.62], [3.66, 9.22, 27.72], [6.48, 7.34, 26.09], [6.44, 9.19, 26.2], [5.82, 12.74, 43.15], [3.36, 1.26, 43.38], [4.64, 9.96, 41.86], [4.7, 11.92, 41.82], [5.65, 12.62, 40.22], [7.47, 11.93, 40.24], [4.62, 9.95, 38.67], [4.7, 11.93, 38.67], [5.64, 12.61, 37.09], [7.46, 11.93, 37.09], [2.88, 12.61, 35.52], [4.7, 11.93, 35.52], [5.64, 12.61, 33.94], [3.38, 1.28, 33.94], [4.62, 9.95, 32.36], [4.7, 11.93, 32.36], [5.63, 12.6, 30.76], [7.46, 11.93, 30.78], [4.63, 9.94, 29.24], [4.7, 11.93, 29.16], [5.62, 12.55, 27.53], [7.44, 11.92, 27.58], [4.71, 9.76, 26.25], [4.59, 11.72, 26.0], [1.74, 2.1, 43.15], [1.63, 3.92, 43.38], [2.9, 12.62, 41.86], [0.62, 1.27, 41.82], [1.57, 1.97, 40.22], [3.39, 1.28, 40.24], [2.88, 12.61, 38.67], [0.63, 1.28, 38.67], [1.56, 1.96, 37.09], [3.38, 1.28, 37.09], [4.32, 1.96, 35.52], [0.63, 1.28, 35.52], [1.56, 1.96, 33.94], [1.65, 3.94, 33.94], [2.88, 12.61, 32.36], [0.63, 1.28, 32.36], [1.56, 1.97, 30.81], [3.38, 1.27, 30.79], [2.87, 12.61, 29.2], [0.64, 1.28, 29.27], [1.59, 2.01, 27.7], [3.36, 1.26, 27.61], [3.0, 12.79, 26.21], [0.62, 1.31, 26.27], [5.52, 4.76, 43.15], [5.4, 6.58, 43.38], [4.33, 1.97, 41.86], [4.4, 3.93, 41.82], [5.34, 4.63, 40.22], [1.65, 3.95, 40.24], [4.32, 1.96, 38.67], [4.4, 3.94, 38.67], [5.34, 4.63, 37.09], [1.65, 3.94, 37.09], [2.58, 4.63, 35.52], [4.4, 3.94, 35.52], [5.34, 4.63, 33.94], [5.42, 6.6, 33.94], [4.32, 1.96, 32.36], [4.4, 3.94, 32.36], [5.34, 4.63, 30.8], [1.65, 3.94, 30.79], [4.33, 1.94, 29.24], [4.4, 3.92, 29.21], [5.38, 4.7, 27.71], [1.66, 3.95, 27.65], [4.5, 2.09, 26.32], [4.39, 4.0, 26.06], [3.78, 7.42, 43.15], [3.67, 9.25, 43.38], [2.6, 4.63, 41.86], [2.66, 6.59, 41.82], [3.61, 7.29, 40.22], [5.43, 6.61, 40.24], [2.58, 4.63, 38.67], [2.66, 6.6, 38.67], [3.6, 7.29, 37.09], [5.42, 6.6, 37.09], [6.35, 7.29, 35.52], [2.66, 6.6, 35.52], [3.6, 7.29, 33.94], [3.68, 9.27, 33.94], [2.58, 4.63, 32.36], [2.66, 6.6, 32.36], [3.61, 7.29, 30.8], [5.42, 6.6, 30.79], [2.59, 4.65, 29.23], [2.67, 6.6, 29.26], [3.59, 7.26, 27.63], [5.42, 6.6, 27.65], [2.57, 4.78, 26.12], [2.67, 6.61, 26.15]], "relaxed_positions_A": [[6.58, 6.51, 7.02], [2.14, 1.62, 7.67], [2.09, 3.45, 7.15], [5.14, 3.93, 8.07], [0.43, 1.41, 8.17], [1.29, 5.0, 8.26], [3.34, 1.76, 9.03], [2.85, 5.63, 9.11], [4.98, 2.69, 9.5], [5.65, 5.96, 9.59], [1.29, 3.52, 9.92], [4.01, 3.86, 10.66], [4.09, 6.01, 10.63], [5.4, 1.19, 10.73], [2.56, 1.56, 11.65], [2.2, 3.44, 11.7], [2.3, 5.55, 11.75], [5.05, 5.79, 12.43], [0.66, 3.41, 12.69], [2.91, 0.2, 12.92], [3.41, 3.61, 13.2], [4.44, 0.91, 13.67], [4.94, 4.32, 13.95], [1.68, 1.1, 14.18], [1.22, 5.38, 14.44], [3.98, 5.64, 15.09], [5.66, 1.09, 15.21], [5.3, 2.97, 15.26], [2.55, 3.3, 16.12], [2.19, 5.18, 16.17], [3.88, 0.64, 16.29], [1.12, 0.89, 16.94], [6.17, 5.17, 17.2], [2.91, 1.96, 17.43], [3.41, 5.37, 17.71], [4.44, 2.66, 18.18], [4.94, 6.08, 18.46], [1.68, 2.86, 18.69], [2.81, 0.49, 18.95], [5.54, 0.75, 19.59], [5.66, 2.85, 19.68], [5.27, 4.72, 19.76], [2.41, 5.07, 20.87], [3.74, 0.17, 20.68], [3.86, 2.47, 20.78], [1.05, 2.78, 21.45], [2.2, 0.31, 21.72], [2.91, 3.52, 21.96], [4.96, 0.56, 22.1], [4.22, 4.64, 22.8], [0.95, 1.24, 23.0], [1.64, 4.53, 24.45], [2.59, 2.32, 23.39], [5.4, 2.58, 23.91], [5.32, 4.46, 24.33], [5.37, 6.6, 24.49], [4.99, 13.17, 7.02], [6.07, 8.28, 7.67], [6.02, 10.1, 7.15], [3.56, 10.58, 8.07], [4.36, 8.06, 8.17], [5.22, 11.66, 8.26], [1.75, 8.42, 9.03], [6.78, 12.28, 9.11], [3.4, 9.35, 9.5], [4.06, 12.61, 9.59], [5.22, 10.18, 9.92], [2.43, 10.51, 10.66], [2.5, 12.66, 10.63], [3.81, 7.84, 10.73], [6.49, 8.22, 11.65], [6.12, 10.09, 11.7], [6.23, 12.2, 11.75], [3.46, 12.44, 12.43], [4.58, 10.07, 12.69], [1.32, 6.85, 12.92], [1.83, 10.27, 13.2], [2.85, 7.56, 13.67], [3.36, 10.97, 13.95], [5.61, 7.76, 14.18], [5.15, 12.04, 14.44], [2.39, 12.29, 15.09], [4.08, 7.75, 15.21], [3.72, 9.63, 15.26], [6.47, 9.96, 16.12], [6.11, 11.84, 16.17], [2.29, 7.29, 16.29], [5.05, 7.55, 16.94], [4.58, 11.83, 17.2], [6.83, 8.61, 17.43], [7.34, 12.02, 17.71], [2.85, 9.32, 18.18], [3.36, 12.73, 18.46], [5.61, 9.52, 18.69], [6.73, 7.14, 18.95], [3.96, 7.37, 19.63], [4.09, 9.51, 19.72], [3.7, 11.38, 19.75], [6.4, 11.67, 20.62], [2.2, 6.93, 20.74], [2.27, 9.05, 20.73], [4.98, 9.38, 21.47], [6.13, 6.93, 21.77], [6.9, 10.26, 21.96], [3.4, 7.28, 22.27], [3.0, 11.02, 22.56], [5.02, 7.88, 23.05], [5.9, 11.55, 23.23], [6.65, 8.97, 23.29], [4.22, 9.4, 24.35], [4.28, 11.31, 23.95], [3.27, 13.01, 24.17], [2.05, 10.07, 43.15], [7.45, 11.9, 43.38], [6.38, 7.28, 41.86], [6.44, 9.25, 41.82], [1.88, 9.95, 40.21], [3.7, 9.26, 40.24], [6.36, 7.28, 38.67], [6.45, 9.26, 38.67], [1.87, 9.94, 37.09], [3.69, 9.26, 37.09], [4.63, 9.94, 35.51], [6.45, 9.26, 35.51], [1.87, 9.94, 33.94], [7.47, 11.92, 33.94], [6.36, 7.28, 32.36], [6.45, 9.26, 32.36], [1.88, 9.94, 30.79], [3.69, 9.26, 30.81], [6.38, 7.29, 29.21], [6.45, 9.27, 29.25], [1.88, 9.9, 27.62], [3.67, 9.21, 27.72], [6.51, 7.34, 26.08], [6.48, 9.2, 26.16], [5.83, 12.74, 43.15], [3.37, 1.25, 43.38], [4.64, 9.95, 41.86], [4.71, 11.91, 41.82], [5.66, 12.61, 40.21], [7.48, 11.92, 40.24], [4.63, 9.94, 38.67], [4.71, 11.92, 38.67], [5.65, 12.6, 37.09], [7.47, 11.92, 37.09], [2.89, 12.6, 35.51], [4.71, 11.92, 35.51], [5.65, 12.6, 33.94], [3.39, 1.27, 33.94], [4.63, 9.94, 32.36], [4.71, 11.92, 32.36], [5.64, 12.59, 30.76], [7.46, 11.92, 30.78], [4.64, 9.93, 29.24], [4.7, 11.92, 29.16], [5.63, 12.55, 27.54], [7.44, 11.9, 27.58], [4.74, 9.75, 26.26], [4.6, 11.71, 26.0], [1.75, 2.09, 43.15], [1.64, 3.91, 43.38], [2.91, 12.61, 41.86], [0.63, 1.26, 41.82], [1.58, 1.96, 40.21], [3.4, 1.27, 40.24], [2.89, 12.6, 38.67], [0.64, 1.27, 38.67], [1.57, 1.96, 37.09], [3.39, 1.27, 37.09], [4.32, 1.96, 35.51], [0.64, 1.27, 35.51], [1.57, 1.96, 33.94], [1.65, 3.93, 33.94], [2.89, 12.6, 32.36], [0.64, 1.27, 32.36], [1.57, 1.96, 30.81], [3.39, 1.26, 30.78], [2.88, 12.6, 29.21], [0.64, 1.27, 29.25], [1.59, 2.0, 27.69], [3.37, 1.25, 27.59], [3.0, 12.78, 26.22], [0.64, 1.31, 26.23], [5.53, 4.75, 43.15], [5.41, 6.58, 43.38], [4.34, 1.96, 41.86], [4.4, 3.92, 41.82], [5.35, 4.62, 40.21], [1.66, 3.94, 40.24], [4.32, 1.96, 38.67], [4.41, 3.93, 38.67], [5.34, 4.62, 37.09], [1.65, 3.93, 37.09], [2.59, 4.62, 35.51], [4.41, 3.93, 35.51], [5.34, 4.62, 33.94], [5.43, 6.6, 33.94], [4.32, 1.96, 32.36], [4.41, 3.93, 32.36], [5.35, 4.62, 30.79], [1.66, 3.93, 30.78], [4.34, 1.94, 29.23], [4.41, 3.91, 29.2], [5.39, 4.69, 27.7], [1.67, 3.95, 27.63], [4.49, 2.07, 26.27], [4.41, 3.99, 26.05], [3.79, 7.41, 43.15], [3.68, 9.24, 43.38], [2.61, 4.62, 41.86], [2.67, 6.59, 41.82], [3.62, 7.28, 40.21], [5.44, 6.6, 40.24], [2.59, 4.62, 38.67], [2.67, 6.6, 38.67], [3.61, 7.28, 37.09], [5.43, 6.6, 37.09], [6.36, 7.28, 35.51], [2.67, 6.6, 35.51], [3.61, 7.28, 33.94], [3.69, 9.26, 33.94], [2.59, 4.62, 32.36], [2.67, 6.6, 32.36], [3.61, 7.28, 30.79], [5.43, 6.59, 30.79], [2.6, 4.64, 29.22], [2.68, 6.59, 29.25], [3.61, 7.25, 27.63], [5.44, 6.6, 27.63], [2.59, 4.78, 26.1], [2.7, 6.61, 26.12]], "largest_force_eV_per_A": 0.021}, "notes_on_the_results": {"warnings": ["The joined cell has rearranged, moving an atom of O in Ta₂O₅ by 1.3 Å, and another search could end elsewhere.", "The crystals have begun to react or mix, and the values include that. These atoms have lost at least half of their shortest bonds to their own crystal, and are bonded to the other: 1 O of Ta₂O₅ (from Ta to Ga)."]}, "run_times": ["structure search with the learned potential PET-MAD and D3 (232 atoms): 560 s on 16 vCPUs (AMD EPYC).", "r²SCAN+rVV10 potentials and edges of a bulk crystal in our DFT code, 2 runs (2 to 14 atoms): 6 to 9 s each on 16 vCPUs (AMD EPYC, Intel Xeon).", "HSE06 band edges of a bulk crystal in our DFT code, 2 runs (2 to 14 atoms): 4 to 10 s each on 16 vCPUs (AMD EPYC).", "r²SCAN+rVV10 relaxation of a slab in our DFT code, 3 runs (112 to 232 atoms): 91 to 1,091 s each on 16 vCPUs (AMD EPYC, Intel Xeon).", "r²SCAN+rVV10 single point of a slab in our DFT code, 3 runs (112 to 232 atoms): 58 to 268 s each on 16 vCPUs (AMD EPYC, Intel Xeon)."]}